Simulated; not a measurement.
{"series": "Diffusion of Ir along interfaces of Mo (bcc)", "what_changes": "the liner or cap", "about": "These values are gathered from the members' own records, and the series may have further members that aren't given here. A pair of members is compared in the methods that have both. The methods disagree on it if two put it in opposite orders, each by more than any stated margin, and it's otherwise too close to tell if one is within that margin. Signs are counted likewise. A percentage is null where the mean size is within the margin. Agreement between methods doesn't show that they're right.", "quantities": [{"quantity": "activation energy in the easiest direction, in eV", "methods_and_checks": ["r²SCAN forms and saddles in the DFT code, from a learned potential's search, with the other methods as single points on those structures, scaled to their own lattices. They're at 0 K, with one defect in a small periodic cell. Each activation energy counts from the lowest state in its own cell, so an interface that binds the mover can have a higher one than the crystal and still carry more. H, B, C, N and O were made to travel only as interstitials. Guests weren't tried inside the liner or cap. This sort missed its lab check, of activation energies along wires' interfaces. Differences between liners or caps were off by 0.39 eV, or 128% of their measured size. Real liners and caps are often amorphous, and ours are crystals."], "members": [{"member": "coincidence interface of Mo(001) with TiN(001)", "r²SCAN": 3.99, "PBEsol": 3.95, "RPBE": 3.59}, {"member": "coincidence interface of Mo(110) with Ti-terminated TiN(111)", "r²SCAN": 3.88, "PBEsol": 3.75, "RPBE": 3.47}, {"member": "coincidence interface of Mo(110) with β-Si3N4(0001)", "r²SCAN": 4.45, "PBEsol": 4.45, "RPBE": 3.96}], "agreement": {"margin": 0.05, "all methods": {"on_each_member's_sign": {"agree": 3, "disagree": 0}, "on_each_pair's_order": {"agree": 3, "disagree": 0}}, "PBEsol against r²SCAN": {"on_each_member's_sign": {"agree": 3, "disagree": 0}, "on_each_pair's_order": {"agree": 3, "disagree": 0}, "mean_difference": -0.0567, "mean_absolute_difference_as_percent_of_the_mean_size": 1.4, "mean_absolute_difference_in_changes_between_members_as_percent_of_their_mean_size": 22.8}, "RPBE against r²SCAN": {"on_each_member's_sign": {"agree": 3, "disagree": 0}, "on_each_pair's_order": {"agree": 3, "disagree": 0}, "mean_difference": -0.433, "mean_absolute_difference_as_percent_of_the_mean_size": 10.6, "mean_absolute_difference_in_changes_between_members_as_percent_of_their_mean_size": 15.8}}}, {"quantity": "segregation energy of the lowest state, in eV (negative where it's bound)", "methods_and_checks": ["r²SCAN forms and saddles in the DFT code, from a learned potential's search, with the other methods as single points on those structures, scaled to their own lattices. They're at 0 K, with one defect in a small periodic cell. Each activation energy counts from the lowest state in its own cell, so an interface that binds the mover can have a higher one than the crystal and still carry more. H, B, C, N and O were made to travel only as interstitials. Guests weren't tried inside the liner or cap. This sort missed its lab check, of activation energies along wires' interfaces. Differences between liners or caps were off by 0.39 eV, or 128% of their measured size. Real liners and caps are often amorphous, and ours are crystals."], "members": [{"member": "coincidence interface of Mo(001) with TiN(001)", "r²SCAN": -2.6, "PBEsol": -2.36, "RPBE": -2.33}, {"member": "coincidence interface of Mo(110) with Ti-terminated TiN(111)", "r²SCAN": -0.93, "PBEsol": -0.87, "RPBE": -0.86}, {"member": "coincidence interface of Mo(110) with β-Si3N4(0001)", "r²SCAN": -1.8, "PBEsol": -1.68, "RPBE": -1.64}], "agreement": {"margin": 0.05, "all methods": {"on_each_member's_sign": {"agree": 3, "disagree": 0}, "on_each_pair's_order": {"agree": 3, "disagree": 0}}, "PBEsol against r²SCAN": {"on_each_member's_sign": {"agree": 3, "disagree": 0}, "on_each_pair's_order": {"agree": 3, "disagree": 0}, "mean_difference": 0.14, "mean_absolute_difference_as_percent_of_the_mean_size": 7.9, "mean_absolute_difference_in_changes_between_members_as_percent_of_their_mean_size": 10.8}, "RPBE against r²SCAN": {"on_each_member's_sign": {"agree": 3, "disagree": 0}, "on_each_pair's_order": {"agree": 3, "disagree": 0}, "mean_difference": 0.167, "mean_absolute_difference_as_percent_of_the_mean_size": 9.4, "mean_absolute_difference_in_changes_between_members_as_percent_of_their_mean_size": 12.0}}}, {"quantity": "activation energy in the easiest direction less the perfect crystal's, in eV", "methods_and_checks": ["r²SCAN forms and saddles in the DFT code, from a learned potential's search, with the other methods as single points on those structures, scaled to their own lattices. They're at 0 K, with one defect in a small periodic cell. Each activation energy counts from the lowest state in its own cell, so an interface that binds the mover can have a higher one than the crystal and still carry more. H, B, C, N and O were made to travel only as interstitials. Guests weren't tried inside the liner or cap. This sort missed its lab check, of activation energies along wires' interfaces. Differences between liners or caps were off by 0.39 eV, or 128% of their measured size. Real liners and caps are often amorphous, and ours are crystals."], "members": [{"member": "coincidence interface of Mo(001) with TiN(001)", "r²SCAN": 0.21, "PBEsol": 0.33, "RPBE": 0.22}, {"member": "coincidence interface of Mo(110) with Ti-terminated TiN(111)", "r²SCAN": 0.1, "PBEsol": 0.13, "RPBE": 0.11}, {"member": "coincidence interface of Mo(110) with β-Si3N4(0001)", "r²SCAN": 0.67, "PBEsol": 0.83, "RPBE": 0.6}], "agreement": {"margin": 0.05, "all methods": {"on_each_member's_sign": {"agree": 3, "disagree": 0}, "on_each_pair's_order": {"agree": 3, "disagree": 0}}, "PBEsol against r²SCAN": {"on_each_member's_sign": {"agree": 3, "disagree": 0}, "on_each_pair's_order": {"agree": 3, "disagree": 0}, "mean_difference": 0.103, "mean_absolute_difference_as_percent_of_the_mean_size": 31.6, "mean_absolute_difference_in_changes_between_members_as_percent_of_their_mean_size": 22.8}, "RPBE against r²SCAN": {"on_each_member's_sign": {"agree": 3, "disagree": 0}, "on_each_pair's_order": {"agree": 3, "disagree": 0}, "mean_difference": -0.0167, "mean_absolute_difference_as_percent_of_the_mean_size": 9.2, "mean_absolute_difference_in_changes_between_members_as_percent_of_their_mean_size": 14.0}}}, {"quantity": "activation energy of that mover's dilute flux in the easiest direction less the perfect crystal's, in eV (with the segregation energy counted)", "methods_and_checks": ["r²SCAN forms and saddles in the DFT code, from a learned potential's search, with the other methods as single points on those structures, scaled to their own lattices. They're at 0 K, with one defect in a small periodic cell. Each activation energy counts from the lowest state in its own cell, so an interface that binds the mover can have a higher one than the crystal and still carry more. H, B, C, N and O were made to travel only as interstitials. Guests weren't tried inside the liner or cap. This sort missed its lab check, of activation energies along wires' interfaces. Differences between liners or caps were off by 0.39 eV, or 128% of their measured size. Real liners and caps are often amorphous, and ours are crystals."], "members": [{"member": "coincidence interface of Mo(001) with TiN(001)", "r²SCAN": -2.39, "PBEsol": -2.03, "RPBE": -2.11}, {"member": "coincidence interface of Mo(110) with Ti-terminated TiN(111)", "r²SCAN": -0.83, "PBEsol": -0.74, "RPBE": -0.75}, {"member": "coincidence interface of Mo(110) with β-Si3N4(0001)", "r²SCAN": -1.13, "PBEsol": -0.85, "RPBE": -1.04}], "agreement": {"margin": 0.05, "all methods": {"on_each_member's_sign": {"agree": 3, "disagree": 0}, "on_each_pair's_order": {"agree": 3, "disagree": 0}}, "PBEsol against r²SCAN": {"on_each_member's_sign": {"agree": 3, "disagree": 0}, "on_each_pair's_order": {"agree": 3, "disagree": 0}, "mean_difference": 0.243, "mean_absolute_difference_as_percent_of_the_mean_size": 16.8, "mean_absolute_difference_in_changes_between_members_as_percent_of_their_mean_size": 17.3}, "RPBE against r²SCAN": {"on_each_member's_sign": {"agree": 3, "disagree": 0}, "on_each_pair's_order": {"agree": 3, "disagree": 0}, "mean_difference": 0.15, "mean_absolute_difference_as_percent_of_the_mean_size": 10.3, "mean_absolute_difference_in_changes_between_members_as_percent_of_their_mean_size": 12.8}}}]}